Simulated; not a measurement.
{"material": "F-43m ZnTe(110) on R3m GeTe(11-20)", "family": "junctions of semiconductors and insulators", "design": {"substrate": "GeTe", "film": "ZnTe", "fit": 1}, "method": "One abrupt interface between two stoichiometric slabs in vacuum, at 0 K, with the film strained to the substrate. Indices are on the axes of each space group's standard setting. Each crystal was relaxed beforehand in r²SCAN+rVV10 in VASP. The learned potential PET-MAD ranked its faces and endings, and with D3 chose the arrangement, and but for magnetic metals and some other magnets set the film's thinning and inner displacements and each slab's far face, which DFT holds as they are. r²SCAN+rVV10 in our DFT code (PAW, 480 eV, dipole correction) relaxed up to 6 Å on each side of the interface, and the same atoms of each slab alone, for up to three pairs of endings. The values are those of the pair with the highest work of separation less the cost of its two cuts, which is the potential's less what the bare slabs gain in DFT. Band edges are those of the unstrained bulk crystals in HSE06, plus any spin–orbit shift, lined up by the atoms' potentials in each slab's middle, and followed to the interface along any field there. The spin–orbit shifts of GeTe are HSE06's own, on that build. They're how far the whole zone's edges move, against the mean potential, when the coupling is turned on. The spin–orbit shifts of ZnTe are from r²SCAN in VASP.", "check_against_measurements": {"summary": "The valence offsets were compared with published measurements on 103 pairs, whatever face was measured, and the conduction offsets on 40, many of them derived from measured gaps. They were 0.91 and 0.93 eV off (root mean square). Half of the valence offsets were within 0.38 eV, but 19 missed by over 1 eV, and the worst by 3.9 eV. Sorted afterwards, those with a face that is said to be made neutral by a partly filled plane, or with a warning of a field, did no better than predicting no change, and those with a gap of over 6 eV were about 1.2 eV off. The work and the dipole are unchecked. About a fifth of the library was added after this comparison: most of its magnets, ordered alloys and semimetals, every crystal of over 24 atoms, and those with Pr, Nd or a noble gas.", "properties": {"valence offset": {"bar": "missed, with a mean error in a change of 0.92 eV, against a bar of 0.35 and 1.76 for predicting no change", "least_change_taken_as_resolved": "0.95 eV"}, "conduction offset": {"bar": "missed, with a mean error in a change of 0.70 eV, against a bar of 0.35 and 1.42 for predicting no change", "least_change_taken_as_resolved": "0.95 eV"}}}, "known_limit": "Our DFT code often warns that a k-mesh, which is shifted off Γ, lacks the crystal's symmetry. For 107 bulk crystals with that warning, the HSE06 gaps were within 0.1 eV of VASP's. Its effect on the slabs is untested.", "warnings": ["Nothing tests how far the two crystals would react in time, or whether this interface could be grown. Other faces, endings or oxygen contents can give very different values."], "caution": "Some of these results are doubtful; see the notes after them.", "substrate": {"formula": "GeTe", "space_group": "R3m", "lattice_lengths_A": [4.177, 4.177, 10.751], "face": "(11-20)", "cells_in_the_ending": 1, "outer_planes_before_relaxing": "GeTe, GeTe at 2.1 Å", "on_the_relaxed_bare_face": "each element's outermost atom lies at a depth of 0.0 Å for Te and 0.2 Å for Ge", "hse06_gap_eV": 0.6, "r2scan_rvv10_gap_without_spin_orbit_coupling_eV": 0.55, "spin_orbit_coupling_included": true, "bare_ionisation_energy_eV": 4.68, "bare_electron_affinity_eV": 4.08}, "film": {"formula": "ZnTe", "space_group": "F-43m", "lattice_lengths_A": [6.085, 6.085, 6.085], "face": "(110)", "cells_in_the_ending": 1, "outer_planes_before_relaxing": "ZnTe, ZnTe at 2.2 Å", "on_the_relaxed_bare_face": "each element's outermost atom lies at a depth of 0.0 Å for Te and 0.7 Å for Zn", "note": "The lattice lengths are the unstrained crystal's, and the bare levels the strained film's.", "hse06_gap_eV": 2.03, "r2scan_rvv10_gap_without_spin_orbit_coupling_eV": 1.83, "spin_orbit_coupling_included": true, "bare_ionisation_energy_eV": 5.36, "bare_electron_affinity_eV": 3.33}, "fit": "1 cell of ZnTe(110) on 1 of GeTe(11-20), with [1-10] along [1-10-1], in 25.9 Å² and 40 atoms; the film is strained by +2.0% and −2.9% in the plane and +0.6% along its normal", "values": {"valence_offset_eV": -0.69, "conduction_offset_eV": 0.74, "work_of_separation_J_per_m2": 0.67, "shortest_distance_across_A": 2.68, "interface_dipole_eV": -0.01, "alignment": "straddling (type I), with the lower conduction edge in GeTe and the higher valence edge in GeTe"}, "standard_errors": {}, "definitions": {"valence_offset_eV": "The film's valence edge less the substrate's.", "conduction_offset_eV": "The film's conduction edge less the substrate's.", "work_of_separation_J_per_m2": "The energy to part the interface into two relaxed slabs, with the film still strained.", "shortest_distance_across_A": "The shortest distance between an atom of the substrate and one of the film.", "interface_dipole_eV": "How far joining raises the film's levels against the substrate's, from where a common vacuum level puts them."}, "search": ["the learned potential PET-MAD, with D3's dispersion, relaxed 32 placings, and has a work of separation of 0.71 J/m² for this one", "GeTe ends, before relaxing and in one cell of its face, in GeTe, GeTe at 2.1 Å", "ZnTe ends, before relaxing and in one cell of its face, in ZnTe, ZnTe at 2.2 Å"], "other_endings": [], "bonding": "shortest distance across 2.68 Å (Zn–Te, the film's atom first); contacts within 1.17 times their covalent radii and 0.7 Å of both atoms' shortest: Zn–Te 3.9 per nm² at 2.68 Å, Te–Ge 3.9 per nm² at 2.95 Å", "structure": {"cell_A": [[4.32, 0.0, 0.0], [0.281, 6.002, 0.0], [0.0, 0.0, 56.0]], "symbols": "Ge Te Ge Te Ge Te Ge Te Ge Te Ge Te Ge Te Ge Te Ge Te Ge Te Ge Te Zn Te Zn Te Zn Te Zn Te Zn Te Zn Te Zn Te Zn Te Zn Te", "substrate_atoms": 22, "positions_from_the_learned_potential_A": [[4.02, 0.07, 7.89], [4.1, 2.76, 7.62], [2.08, 2.94, 9.5], [2.08, 5.78, 9.69], [4.23, 0.08, 11.96], [4.14, 2.79, 11.89], [2.28, 2.99, 13.95], [2.13, 5.79, 13.95], [4.58, 5.99, 16.04], [4.15, 2.79, 16.04], [2.28, 2.99, 18.13], [2.13, 5.79, 18.13], [4.58, 5.99, 20.21], [4.15, 2.79, 20.21], [2.28, 2.99, 22.3], [2.13, 5.79, 22.3], [4.27, 0.01, 24.36], [4.14, 2.8, 24.41], [2.14, 2.95, 26.6], [2.1, 5.78, 26.51], [4.22, 0.01, 28.49], [4.15, 2.73, 28.56], [3.88, 4.36, 47.65], [1.72, 5.56, 48.38], [1.55, 0.87, 46.1], [3.74, 2.39, 45.99], [3.86, 3.9, 43.84], [1.72, 5.41, 43.88], [1.55, 0.89, 41.7], [3.74, 2.4, 41.7], [3.85, 3.89, 39.54], [1.72, 5.4, 39.54], [1.55, 0.89, 37.37], [3.74, 2.4, 37.37], [3.86, 3.9, 35.23], [1.72, 5.4, 35.21], [1.54, 0.9, 33.06], [3.72, 2.39, 33.08], [3.93, 3.9, 30.98], [1.78, 5.45, 30.86]], "relaxed_positions_A": [[4.02, 0.07, 7.89], [4.1, 2.76, 7.62], [2.08, 2.94, 9.5], [2.08, 5.78, 9.69], [4.23, 0.08, 11.96], [4.14, 2.79, 11.89], [2.28, 2.99, 13.95], [2.13, 5.79, 13.95], [4.58, 5.99, 16.04], [4.15, 2.79, 16.04], [2.28, 2.99, 18.13], [2.13, 5.79, 18.13], [4.58, 5.99, 20.21], [4.15, 2.79, 20.21], [2.28, 2.99, 22.3], [2.13, 5.79, 22.3], [4.27, 0.02, 24.34], [4.14, 2.8, 24.41], [2.18, 2.97, 26.56], [2.1, 5.8, 26.51], [4.18, 0.0, 28.45], [4.15, 2.74, 28.56], [3.87, 4.35, 47.66], [1.72, 5.55, 48.39], [1.55, 0.86, 46.11], [3.73, 2.38, 46.0], [3.85, 3.89, 43.84], [1.71, 5.4, 43.89], [1.55, 0.88, 41.71], [3.73, 2.39, 41.71], [3.85, 3.88, 39.54], [1.71, 5.39, 39.54], [1.55, 0.88, 37.38], [3.73, 2.39, 37.38], [3.86, 3.89, 35.22], [1.72, 5.39, 35.21], [1.54, 0.88, 33.04], [3.72, 2.37, 33.08], [3.92, 3.9, 30.97], [1.77, 5.44, 30.85]], "largest_force_eV_per_A": 0.032}, "notes_on_the_results": {"warnings": ["The comparison with measurements had no search of the whole zone, and took every spin–orbit shift from r²SCAN, so it doesn't test how the edges of GeTe are found here."]}, "run_times": ["structure search with the learned potential PET-MAD and D3 (40 atoms): 47 s on 16 vCPUs (AMD EPYC).", "r²SCAN+rVV10 potentials and edges of a bulk crystal in our DFT code, 2 runs (2 atoms): 4 to 11 s each on 16 vCPUs (AMD EPYC).", "HSE06 band edges of a bulk crystal in our DFT code, 2 runs (2 atoms): 11 to 26 s each on 16 vCPUs (AMD EPYC, Intel Xeon).", "r²SCAN+rVV10 relaxation of a slab in our DFT code, 3 runs (18 to 40 atoms): 25 to 70 s each on 16 vCPUs (AMD EPYC, Intel Xeon).", "r²SCAN+rVV10 single point of a slab in our DFT code, 3 runs (18 to 40 atoms): 12 to 35 s each on 16 vCPUs (AMD EPYC).", "HSE06 band edges of GeTe, at listed points and over the zone, in our DFT code (2 atoms): 11 s on 16 vCPUs (AMD EPYC).", "HSE06 band edges of GeTe over the zone, without and with spin–orbit coupling, each started from r²SCAN, in our DFT code (2 atoms): 110 s on 16 vCPUs (Intel Xeon).", "HSE06 band edges of ZnTe, at listed points and over the zone, in our DFT code (2 atoms): 11 s on 16 vCPUs (Intel Xeon)."]}